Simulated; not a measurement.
{"material": "Pm-3m Pd₃Sn(111) on R-3c Al₂O₃(0001)", "family": "metals on semiconductors and insulators", "design": {"substrate": "Al2O3", "film": "Pd3Sn", "fit": 1}, "method": "One abrupt interface between two stoichiometric slabs in vacuum, at 0 K, with the film strained to the substrate. Indices are on the axes of each space group's standard setting. Each crystal was relaxed beforehand in r²SCAN+rVV10 in VASP. The learned potential PET-MAD ranked its faces and endings, and with D3 chose the arrangement, and but for magnetic metals and some other magnets set the film's thinning and inner displacements and each slab's far face, which DFT holds as they are. r²SCAN+rVV10 in our DFT code (PAW, 480 eV, dipole correction) relaxed up to 6 Å on each side of the interface, and the same atoms of each slab alone, for up to three pairs of endings. The values are those of the pair with the highest work of separation less the cost of its two cuts, which is the potential's less what the bare slabs gain in DFT. Band edges are those of the unstrained bulk crystals in HSE06, plus any spin–orbit shift from r²SCAN in VASP, lined up by the atoms' potentials in each slab's middle, and followed to the interface along any field there.", "check_against_measurements": {"summary": "The barriers were compared with published measurements on 249 pairs, whatever face was measured and with a pair's two barriers related by its measured gap, and were 0.45 eV off for electrons and 0.53 for holes (root mean square), with the largest misses on wide gaps. Their differences between two substrates under one metal beat predicting none, though for electrons only narrowly without the gaps of over 5 eV, but those between two metals on one substrate didn't: they were 0.44 eV off against 0.38, though 70% of those measured at 0.2 eV or more had the right sign. The works were compared with those of 62 pairs, mostly from liquid drops on ceramics or glass and then raised by 28% (the median by which the solid metals' calculated surface energies exceed their liquids' measured surface tensions), and were 0.76 J/m² too high on average, most of all on nitrides, SiC and diamond, and their differences were worse than predicting none (1.04 against 0.54 J/m²). The dipole is unchecked. Where two metals' barriers were calculated to differ by 0.65 eV or more, the measured difference was typically a third of that, so a ranking of metals is the calculation's, and may not hold in real contacts. The 25 electron barriers that were calculated at 0.6 eV or less, with 1.5 eV or more for holes, were 0.5 eV too low on average. About a fifth of the library was added after this comparison: most of its magnets, ordered alloys and semimetals, every crystal of over 24 atoms, and those with Pr, Nd or a noble gas. Eleven electron barriers with those metals, seven of them Cr's, were then 0.77 eV off, or 0.43 without Cr on BN, which was 2.2 eV too low. Three more were stopped unfinished.", "properties": {"electron barrier": {"bar": "missed, with an error in a change of substrate of 0.63 eV, against a bar of 0.40 and 1.31 for predicting no change", "least_change_taken_as_resolved": "0.65 eV"}, "hole barrier": {"bar": "missed, with an error in a change of substrate of 0.80 eV, against a bar of 0.40 and 1.71 for predicting no change", "least_change_taken_as_resolved": "0.8 eV"}}, "failed": {"a barrier's change between two metals on one substrate": "an error of 0.44 eV, against a bar of 0.40 and 0.38 for predicting no change", "work of separation": "an error in a change of 1.04 J/m², against a bar of 0.45 and 0.54 for predicting no change"}}, "known_limit": "Against measurements of liquid metals on crystals with a gap, this method's works of separation did worse than predicting no change. They are those of ideal, clean faces, and can be many times the measured ones, above all on diamond, SiC and nitrides. Our DFT code often warns that a k-mesh, which is shifted off Γ, lacks the crystal's symmetry. For 107 bulk crystals with that warning, the HSE06 gaps were within 0.1 eV of VASP's. Its effect on the slabs is untested.", "warnings": ["Nothing tests how far the two crystals would react in time, or whether this interface could be grown. Other faces, endings or oxygen contents can give very different values."], "substrate": {"formula": "Al2O3", "space_group": "R-3c", "lattice_lengths_A": [4.749, 4.749, 12.952], "face": "(0001)", "cells_in_the_ending": 1, "outer_planes_before_relaxing": "Al, O₃ at 0.8 Å, Al at 1.7 Å, Al at 2.2 Å", "on_the_relaxed_bare_face": "each element's outermost atom lies at a depth of 0.0 Å for Al and 0.2 Å for O", "hse06_gap_eV": 8.2, "r2scan_rvv10_gap_without_spin_orbit_coupling_eV": 7.18, "spin_orbit_coupling_included": false, "bare_ionisation_energy_eV": 7.6, "bare_electron_affinity_eV": -0.6}, "film": {"formula": "Pd3Sn", "space_group": "Pm-3m", "lattice_lengths_A": [3.993, 3.993, 3.993], "face": "(111)", "cells_in_the_ending": 1, "outer_planes_before_relaxing": "Pd₃Sn, Pd₃Sn at 2.3 Å", "on_the_relaxed_bare_face": "each element's outermost atom lies at a depth of 0.0 Å for Sn and 0.1 Å for Pd", "note": "The lattice lengths are the unstrained crystal's, and the bare levels the strained film's.", "bare_work_function_eV": 4.83}, "fit": "3 cells of Pd₃Sn(111) on 4 of Al₂O₃(0001), with [11-2] along [1-210], in 78.1 Å² and 220 atoms; the film is strained by −2.9% and −2.9% in the plane and +2.6% along its normal", "values": {"electron_barrier_eV": 5.09, "hole_barrier_eV": 3.11, "work_of_separation_J_per_m2": 1.22, "shortest_distance_across_A": 2.59, "interface_dipole_eV": 0.34}, "standard_errors": {}, "definitions": {"electron_barrier_eV": "The substrate's conduction edge less the Fermi level.", "hole_barrier_eV": "The Fermi level less the substrate's valence edge.", "work_of_separation_J_per_m2": "The energy to part the interface into two relaxed slabs, with the film still strained.", "shortest_distance_across_A": "The shortest distance between an atom of the substrate and one of the film.", "interface_dipole_eV": "How far joining raises the film's levels against the substrate's, from where a common vacuum level puts them."}, "search": ["the learned potential PET-MAD, with D3's dispersion, relaxed 32 placings, and has a work of separation of 1.32 J/m² for this one", "Al₂O₃ ends, before relaxing and in one cell of its face, in Al, O₃ at 0.8 Å, Al at 1.7 Å, Al at 2.2 Å", "Pd₃Sn ends, before relaxing and in one cell of its face, in Pd₃Sn, Pd₃Sn at 2.3 Å"], "other_endings": [], "bonding": "shortest distance across 2.59 Å (Pd–O, the film's atom first); contacts within 1.17 times their covalent radii and 0.7 Å of both atoms' shortest: Pd–Al 11.5 per nm² at 2.64–2.71 Å, Sn–Al 3.8 per nm² at 2.89 Å", "structure": {"cell_A": [[9.498, 0.0, 0.0], [-4.749, 8.226, 0.0], [0.0, 0.0, 40.96]], "symbols": "Al O O O Al Al O O O Al Al O O O Al Al O O O Al Al O O O Al Al O O O Al Al O O O Al Al O O O Al Al O O O Al Al O O O Al Al O O O Al Al O O O Al Al O O O Al Al O O O Al Al O O O Al Al O O O Al Al O O O Al Al O O O Al Al O O O Al Al O O O Al Al O O O Al Al O O O Al Al O O O Al Al O O O Al Al O O O Al Al O O O Al Al O O O Al Al O O O Al Al O O O Al Al O O O Al Al O O O Al Al O O O Al Pd Pd Pd Sn Pd Pd Pd Sn Pd Pd Pd Sn Pd Pd Pd Sn Pd Pd Pd Sn Pd Pd Pd Sn Pd Pd Pd Sn Pd Pd Pd Sn Pd Pd Pd Sn Pd Pd Pd Sn Pd Pd Pd Sn Pd Pd Pd Sn Pd Pd Pd Sn Pd Pd Pd Sn Pd Pd Pd Sn", "substrate_atoms": 160, "positions_from_the_learned_potential_A": [[0.0, 2.74, 6.77], [0.8, 1.27, 6.96], [0.87, 4.17, 6.96], [3.07, 2.78, 6.96], [2.37, 1.37, 7.84], [7.12, 4.11, 8.11], [1.64, 0.09, 9.11], [3.85, 1.37, 9.11], [1.63, 2.65, 9.11], [0.0, 2.74, 9.98], [2.37, 1.37, 10.44], [0.73, 4.0, 11.28], [-1.45, 2.74, 11.28], [0.73, 1.48, 11.28], [2.37, 4.11, 12.12], [0.0, 2.74, 12.61], [1.65, 2.85, 13.44], [-0.92, 4.11, 13.44], [4.02, 1.26, 13.44], [2.37, 1.37, 14.28], [0.0, 0.0, 14.76], [3.1, 2.63, 15.6], [0.92, 1.37, 15.6], [3.1, 0.11, 15.6], [-0.0, 2.74, 16.44], [2.37, 1.37, 16.92], [-0.73, 1.48, 17.76], [1.45, 2.74, 17.76], [-0.73, 4.0, 17.76], [2.37, 4.11, 18.61], [-0.0, 2.74, 19.09], [0.74, 1.27, 19.92], [0.9, 4.12, 19.92], [3.1, 2.83, 19.93], [2.38, 1.38, 20.92], [0.0, 0.0, 21.18], [1.57, 0.12, 22.07], [3.89, 1.33, 22.08], [1.63, 2.71, 22.08], [-0.06, 2.75, 22.49], [-2.37, 6.86, 6.77], [-1.57, 5.38, 6.96], [3.25, 0.06, 6.96], [0.7, 6.89, 6.96], [0.0, 5.48, 7.84], [4.75, 8.23, 8.11], [-0.74, 4.2, 9.11], [1.48, 5.48, 9.11], [-0.74, 6.76, 9.11], [-2.37, 6.85, 9.98], [-0.0, 5.48, 10.44], [-1.65, 8.11, 11.28], [-3.83, 6.85, 11.28], [-1.65, 5.6, 11.28], [-0.0, 8.23, 12.12], [-2.37, 6.85, 12.61], [-0.73, 6.97, 13.44], [-3.29, 8.23, 13.44], [1.65, 5.37, 13.44], [-0.0, 5.48, 14.28], [-2.37, 4.11, 14.76], [0.73, 6.74, 15.6], [-1.45, 5.48, 15.6], [0.73, 4.22, 15.6], [-2.37, 6.85, 16.44], [0.0, 5.48, 16.92], [-3.1, 5.6, 17.76], [-0.92, 6.85, 17.76], [-3.1, 8.11, 17.76], [0.0, 8.22, 18.61], [-2.37, 6.86, 19.09], [-1.63, 5.39, 19.93], [3.28, 0.01, 19.93], [0.73, 6.95, 19.92], [0.0, 5.48, 20.91], [7.11, 4.12, 21.19], [-0.82, 4.22, 22.07], [1.5, 5.41, 22.07], [-0.68, 6.83, 22.07], [-2.34, 6.91, 22.49], [4.75, 2.74, 6.77], [5.55, 1.27, 6.96], [5.62, 4.17, 6.96], [7.82, 2.78, 6.96], [7.12, 1.37, 7.84], [2.37, 4.11, 8.11], [6.39, 0.09, 9.11], [8.6, 1.37, 9.11], [6.38, 2.65, 9.11], [4.75, 2.74, 9.98], [7.12, 1.37, 10.44], [5.48, 4.0, 11.28], [3.29, 2.74, 11.28], [5.48, 1.48, 11.28], [7.12, 4.11, 12.12], [4.75, 2.74, 12.61], [6.4, 2.85, 13.44], [3.83, 4.11, 13.44], [8.77, 1.26, 13.44], [7.12, 1.37, 14.28], [4.75, 0.0, 14.76], [7.85, 2.63, 15.6], [5.67, 1.37, 15.6], [7.85, 0.11, 15.6], [4.75, 2.74, 16.44], [7.12, 1.37, 16.92], [4.02, 1.48, 17.76], [6.2, 2.74, 17.76], [4.02, 4.0, 17.76], [-2.37, 4.11, 18.61], [4.75, 2.74, 19.1], [5.5, 1.27, 19.93], [5.65, 4.13, 19.93], [7.85, 2.84, 19.93], [7.12, 1.37, 20.92], [4.76, 0.01, 21.19], [6.34, 0.06, 22.08], [8.61, 1.3, 22.07], [6.4, 2.7, 22.08], [4.75, 2.74, 22.63], [2.38, 6.86, 6.77], [3.18, 5.38, 6.96], [8.0, 0.06, 6.96], [5.45, 6.89, 6.96], [4.75, 5.48, 7.84], [0.0, 8.23, 8.11], [4.01, 4.2, 9.11], [6.23, 5.48, 9.11], [4.01, 6.76, 9.11], [2.37, 6.85, 9.98], [4.75, 5.48, 10.44], [3.1, 8.11, 11.28], [0.92, 6.85, 11.28], [3.1, 5.6, 11.28], [4.75, 8.23, 12.12], [2.37, 6.85, 12.61], [4.02, 6.97, 13.44], [1.45, 8.23, 13.44], [6.4, 5.37, 13.44], [4.75, 5.48, 14.28], [2.37, 4.11, 14.76], [5.48, 6.74, 15.6], [3.29, 5.48, 15.6], [5.48, 4.22, 15.6], [2.37, 6.85, 16.44], [4.75, 5.48, 16.92], [1.65, 5.6, 17.76], [3.83, 6.85, 17.76], [1.65, 8.11, 17.76], [9.5, 0.0, 18.61], [2.38, 6.85, 19.09], [3.12, 5.38, 19.93], [8.03, 0.01, 19.93], [5.48, 6.95, 19.93], [4.75, 5.48, 20.92], [2.38, 4.1, 21.19], [3.96, 4.19, 22.07], [6.28, 5.47, 22.08], [4.07, 6.81, 22.07], [2.4, 6.8, 22.49], [2.39, 1.37, 34.03], [-2.36, 6.85, 34.03], [0.02, 8.22, 34.03], [0.01, 5.48, 34.19], [-0.78, 6.84, 31.73], [3.98, 1.38, 31.73], [1.59, 0.0, 31.73], [1.6, 2.74, 31.75], [0.8, 4.11, 29.39], [0.8, 6.85, 29.39], [-1.57, 5.48, 29.39], [-1.57, 8.22, 29.39], [2.38, 1.36, 27.07], [-2.36, 6.86, 27.05], [0.0, 8.22, 27.07], [0.01, 5.48, 27.04], [-0.81, 6.82, 24.68], [3.95, 1.34, 24.69], [-3.17, 8.19, 24.7], [6.31, 0.07, 24.78], [-2.36, 4.11, 34.03], [7.14, 1.37, 34.03], [0.02, 2.74, 34.03], [-4.74, 8.23, 34.19], [-0.78, 1.36, 31.73], [-0.77, 4.12, 31.73], [6.33, 2.74, 31.73], [-3.15, 5.48, 31.75], [-3.95, 6.85, 29.39], [0.8, 1.37, 29.39], [3.18, 8.22, 29.39], [-1.57, 2.74, 29.39], [-2.36, 4.11, 27.07], [7.14, 1.37, 27.07], [0.01, 2.74, 27.05], [-4.74, 8.22, 27.04], [-0.75, 1.38, 24.69], [-0.74, 4.1, 24.69], [6.38, 2.74, 24.69], [1.67, 2.74, 24.76], [2.39, 6.85, 34.03], [2.39, 4.11, 34.03], [4.76, 5.48, 34.03], [4.76, 2.74, 34.19], [3.97, 4.1, 31.73], [3.98, 6.86, 31.73], [1.59, 5.48, 31.73], [1.6, 8.22, 31.75], [5.55, 1.37, 29.39], [5.55, 4.11, 29.39], [3.18, 2.74, 29.39], [3.18, 5.48, 29.39], [2.39, 6.85, 27.05], [2.38, 4.12, 27.07], [4.76, 5.49, 27.08], [4.76, 2.74, 26.96], [3.95, 4.14, 24.7], [3.94, 6.88, 24.69], [1.58, 5.52, 24.69], [6.3, 5.42, 24.77]], "relaxed_positions_A": [[0.0, 2.74, 6.77], [0.8, 1.27, 6.96], [0.87, 4.17, 6.96], [3.07, 2.78, 6.96], [2.37, 1.37, 7.84], [7.12, 4.11, 8.11], [1.64, 0.09, 9.11], [3.85, 1.37, 9.11], [1.63, 2.65, 9.11], [0.0, 2.74, 9.98], [2.37, 1.37, 10.44], [0.73, 4.0, 11.28], [-1.45, 2.74, 11.28], [0.73, 1.48, 11.28], [2.37, 4.11, 12.12], [0.0, 2.74, 12.61], [1.65, 2.85, 13.44], [-0.92, 4.11, 13.44], [4.02, 1.26, 13.44], [2.37, 1.37, 14.28], [0.0, 0.0, 14.76], [3.1, 2.63, 15.6], [0.92, 1.37, 15.6], [3.1, 0.11, 15.6], [0.0, 2.74, 16.44], [2.37, 1.37, 16.92], [-0.73, 1.48, 17.76], [1.45, 2.74, 17.76], [-0.73, 4.0, 17.76], [2.37, 4.11, 18.59], [-0.0, 2.74, 19.08], [0.74, 1.27, 19.93], [0.9, 4.12, 19.93], [3.1, 2.83, 19.93], [2.38, 1.38, 20.92], [0.0, -0.0, 21.17], [1.57, 0.11, 22.07], [3.89, 1.33, 22.07], [1.64, 2.71, 22.09], [-0.05, 2.74, 22.47], [-2.37, 6.86, 6.77], [-1.57, 5.38, 6.96], [3.25, 0.06, 6.96], [0.7, 6.89, 6.96], [0.0, 5.48, 7.84], [4.75, 8.23, 8.11], [-0.74, 4.2, 9.11], [1.48, 5.48, 9.11], [-0.74, 6.76, 9.11], [-2.37, 6.85, 9.98], [-0.0, 5.48, 10.44], [-1.65, 8.11, 11.28], [-3.83, 6.85, 11.28], [-1.65, 5.6, 11.28], [0.0, 8.23, 12.12], [-2.37, 6.85, 12.61], [-0.73, 6.97, 13.44], [-3.29, 8.23, 13.44], [1.65, 5.37, 13.44], [0.0, 5.48, 14.28], [-2.37, 4.11, 14.76], [0.73, 6.74, 15.6], [-1.45, 5.48, 15.6], [0.73, 4.22, 15.6], [-2.37, 6.85, 16.44], [0.0, 5.48, 16.92], [-3.1, 5.6, 17.76], [-0.92, 6.85, 17.76], [-3.1, 8.11, 17.76], [0.0, 8.22, 18.59], [-2.37, 6.86, 19.08], [-1.63, 5.39, 19.93], [3.28, 0.01, 19.94], [0.73, 6.95, 19.93], [0.0, 5.48, 20.91], [7.11, 4.12, 21.18], [-0.82, 4.22, 22.08], [1.5, 5.4, 22.08], [-0.68, 6.82, 22.07], [-2.34, 6.9, 22.48], [4.75, 2.74, 6.77], [5.55, 1.27, 6.96], [5.62, 4.17, 6.96], [7.82, 2.78, 6.96], [7.12, 1.37, 7.84], [2.37, 4.11, 8.11], [6.39, 0.09, 9.11], [8.6, 1.37, 9.11], [6.38, 2.65, 9.11], [4.75, 2.74, 9.98], [7.12, 1.37, 10.44], [5.48, 4.0, 11.28], [3.29, 2.74, 11.28], [5.48, 1.48, 11.28], [7.12, 4.11, 12.12], [4.75, 2.74, 12.61], [6.4, 2.85, 13.44], [3.83, 4.11, 13.44], [8.77, 1.26, 13.44], [7.12, 1.37, 14.28], [4.75, 0.0, 14.76], [7.85, 2.63, 15.6], [5.67, 1.37, 15.6], [7.85, 0.11, 15.6], [4.75, 2.74, 16.44], [7.12, 1.37, 16.92], [4.02, 1.48, 17.76], [6.2, 2.74, 17.76], [4.02, 4.0, 17.76], [-2.37, 4.11, 18.59], [4.75, 2.74, 19.08], [5.5, 1.27, 19.93], [5.66, 4.13, 19.93], [7.86, 2.83, 19.94], [7.12, 1.37, 20.92], [4.76, 0.01, 21.18], [6.34, 0.06, 22.09], [8.62, 1.3, 22.08], [6.41, 2.7, 22.06], [4.75, 2.75, 22.6], [2.38, 6.86, 6.77], [3.18, 5.38, 6.96], [8.0, 0.06, 6.96], [5.45, 6.89, 6.96], [4.75, 5.48, 7.84], [0.0, 8.23, 8.11], [4.01, 4.2, 9.11], [6.23, 5.48, 9.11], [4.01, 6.76, 9.11], [2.37, 6.85, 9.98], [4.75, 5.48, 10.44], [3.1, 8.11, 11.28], [0.92, 6.85, 11.28], [3.1, 5.6, 11.28], [4.75, 8.23, 12.12], [2.37, 6.85, 12.61], [4.02, 6.97, 13.44], [1.45, 8.23, 13.44], [6.4, 5.37, 13.44], [4.75, 5.48, 14.28], [2.37, 4.11, 14.76], [5.48, 6.74, 15.6], [3.29, 5.48, 15.6], [5.48, 4.22, 15.6], [2.37, 6.85, 16.44], [4.75, 5.48, 16.92], [1.65, 5.6, 17.76], [3.83, 6.85, 17.76], [1.65, 8.11, 17.76], [9.5, 0.0, 18.59], [2.38, 6.85, 19.08], [3.12, 5.39, 19.94], [8.03, 0.0, 19.93], [5.48, 6.95, 19.93], [4.75, 5.48, 20.92], [2.38, 4.1, 21.18], [3.96, 4.2, 22.06], [6.28, 5.46, 22.09], [4.07, 6.81, 22.08], [2.4, 6.81, 22.47], [2.38, 1.37, 34.05], [-2.37, 6.85, 34.04], [0.01, 8.22, 34.05], [0.0, 5.48, 34.2], [-0.79, 6.84, 31.74], [3.97, 1.37, 31.75], [1.58, -0.0, 31.75], [1.59, 2.74, 31.77], [0.79, 4.11, 29.41], [0.79, 6.85, 29.41], [-1.58, 5.48, 29.41], [-1.58, 8.22, 29.41], [2.37, 1.36, 27.07], [-2.37, 6.86, 27.05], [-0.0, 8.22, 27.07], [0.0, 5.48, 27.08], [-0.82, 6.82, 24.7], [3.94, 1.33, 24.67], [-3.17, 8.18, 24.71], [6.3, 0.07, 24.8], [-2.37, 4.11, 34.05], [7.13, 1.36, 34.04], [0.01, 2.74, 34.05], [-4.75, 8.22, 34.2], [-0.79, 1.36, 31.74], [-0.78, 4.11, 31.75], [6.32, 2.74, 31.75], [-3.16, 5.48, 31.77], [-3.96, 6.85, 29.41], [0.79, 1.37, 29.41], [3.17, 8.22, 29.41], [-1.58, 2.74, 29.41], [-2.35, 4.11, 27.07], [7.14, 1.37, 27.08], [0.0, 2.74, 27.03], [-4.75, 8.22, 27.08], [-0.76, 1.38, 24.7], [-0.76, 4.09, 24.66], [6.35, 2.74, 24.7], [1.66, 2.73, 24.8], [2.38, 6.85, 34.05], [2.38, 4.11, 34.04], [4.75, 5.48, 34.05], [4.75, 2.74, 34.2], [3.96, 4.1, 31.74], [3.97, 6.86, 31.75], [1.58, 5.48, 31.75], [1.59, 8.22, 31.77], [5.54, 1.37, 29.41], [5.54, 4.11, 29.41], [3.17, 2.74, 29.41], [3.17, 5.48, 29.41], [2.38, 6.85, 27.03], [2.37, 4.13, 27.08], [4.74, 5.5, 27.07], [4.75, 2.74, 27.0], [3.95, 4.12, 24.71], [3.93, 6.86, 24.67], [1.57, 5.51, 24.69], [6.29, 5.41, 24.8]], "largest_force_eV_per_A": 0.069}, "run_times": ["structure search with the learned potential PET-MAD and D3 (220 atoms): 555 s on 16 vCPUs (AMD EPYC).", "r²SCAN+rVV10 potentials and edges of a bulk crystal in our DFT code (10 atoms): 8 s on 16 vCPUs (AMD EPYC).", "HSE06 band edges of a bulk crystal in our DFT code (10 atoms): 20 s on 16 vCPUs (Intel Xeon).", "r²SCAN+rVV10 relaxation of a slab in our DFT code, 3 runs (60 to 220 atoms): 76 to 647 s each on 16 vCPUs (AMD EPYC).", "r²SCAN+rVV10 single point of a slab in our DFT code, 3 runs (60 to 220 atoms): 84 to 388 s each on 16 vCPUs (AMD EPYC)."]}